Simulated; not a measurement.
{"material": "Pnma SrY₂O₄(001) on Fm-3m BaTe(100)", "family": "junctions of semiconductors and insulators", "design": {"substrate": "BaTe", "film": "SrY2O4", "fit": 1}, "method": "One abrupt interface between two stoichiometric slabs in vacuum, at 0 K, with the film strained to the substrate. Indices are on the axes of each space group's standard setting. Each crystal was relaxed beforehand in r²SCAN+rVV10 in VASP. The learned potential PET-MAD ranked its faces and endings, and with D3 chose the arrangement, and but for magnetic metals and some other magnets set the film's thinning and inner displacements and each slab's far face, which DFT holds as they are. r²SCAN+rVV10 in our DFT code (PAW, 480 eV, dipole correction) relaxed up to 6 Å on each side of the interface, and the same atoms of each slab alone, for up to three pairs of endings. The values are those of the pair with the highest work of separation less the cost of its two cuts, which is the potential's less what the bare slabs gain in DFT. Band edges are those of the unstrained bulk crystals in HSE06, plus any spin–orbit shift from r²SCAN in VASP, lined up by the atoms' potentials in each slab's middle, and followed to the interface along any field there.", "check_against_measurements": {"summary": "The valence offsets were compared with published measurements on 103 pairs, whatever face was measured, and the conduction offsets on 40, many of them derived from measured gaps. They were 0.91 and 0.93 eV off (root mean square). Half of the valence offsets were within 0.38 eV, but 19 missed by over 1 eV, and the worst by 3.9 eV. Sorted afterwards, those with a face that is said to be made neutral by a partly filled plane, or with a warning of a field, did no better than predicting no change, and those with a gap of over 6 eV were about 1.2 eV off. The work and the dipole are unchecked. About a fifth of the library was added after this comparison: most of its magnets, ordered alloys and semimetals, every crystal of over 24 atoms, and those with Pr, Nd or a noble gas.", "properties": {"valence offset": {"bar": "missed, with a mean error in a change of 0.92 eV, against a bar of 0.35 and 1.76 for predicting no change", "least_change_taken_as_resolved": "0.95 eV"}, "conduction offset": {"bar": "missed, with a mean error in a change of 0.70 eV, against a bar of 0.35 and 1.42 for predicting no change", "least_change_taken_as_resolved": "0.95 eV"}}}, "known_limit": "Our DFT code often warns that a k-mesh, which is shifted off Γ, lacks the crystal's symmetry. For 107 bulk crystals with that warning, the HSE06 gaps were within 0.1 eV of VASP's. Its effect on the slabs is untested.", "warnings": ["Only those faces of SrY₂O₄ that have small cells were tried, so it may have one of lower energy.", "Nothing tests how far the two crystals would react in time, or whether this interface could be grown. Other faces, endings or oxygen contents can give very different values."], "substrate": {"formula": "BaTe", "space_group": "Fm-3m", "lattice_lengths_A": [7.02, 7.02, 7.02], "face": "(100)", "cells_in_the_ending": 1, "outer_planes_before_relaxing": "BaTe, BaTe at 3.5 Å", "on_the_relaxed_bare_face": "each element's outermost atom lies at a depth of 0.0 Å for Te and 0.1 Å for Ba", "hse06_gap_eV": 2.04, "r2scan_rvv10_gap_without_spin_orbit_coupling_eV": 1.92, "spin_orbit_coupling_included": true, "bare_ionisation_energy_eV": 4.57, "bare_electron_affinity_eV": 2.53}, "film": {"formula": "SrY2O4", "space_group": "Pnma", "lattice_lengths_A": [10.03, 3.404, 11.889], "face": "(001)", "cells_in_the_ending": 1, "outer_planes_before_relaxing": "O, O at 0.5 Å, Sr at 0.8 Å, Y₂ at 1.3 Å", "on_the_relaxed_bare_face": "each element's outermost atom lies at a depth of 0.0 Å for O, 0.8 Å for Sr and 0.9 Å for Y", "note": "The lattice lengths are the unstrained crystal's, and the bare levels the strained film's.", "hse06_gap_eV": 5.3, "r2scan_rvv10_gap_without_spin_orbit_coupling_eV": 4.25, "spin_orbit_coupling_included": true, "bare_ionisation_energy_eV": 6.02, "bare_electron_affinity_eV": 0.72}, "fit": "2 cells of SrY₂O₄(001) on 3 of BaTe(100), with [010] along [001], in 73.9 Å² and 148 atoms; the film is strained by +5.0% and +3.1% in the plane and −2.6% along its normal", "values": {"valence_offset_eV": -1.97, "conduction_offset_eV": 1.29, "work_of_separation_J_per_m2": 0.7, "shortest_distance_across_A": 2.7, "interface_dipole_eV": -0.52, "alignment": "straddling (type I), with the lower conduction edge in BaTe and the higher valence edge in BaTe"}, "standard_errors": {}, "definitions": {"valence_offset_eV": "The film's valence edge less the substrate's.", "conduction_offset_eV": "The film's conduction edge less the substrate's.", "work_of_separation_J_per_m2": "The energy to part the interface into two relaxed slabs, with the film still strained.", "shortest_distance_across_A": "The shortest distance between an atom of the substrate and one of the film.", "interface_dipole_eV": "How far joining raises the film's levels against the substrate's, from where a common vacuum level puts them."}, "search": ["the learned potential PET-MAD, with D3's dispersion, relaxed 32 placings, and has a work of separation of 0.72 J/m² for this one", "BaTe ends, before relaxing and in one cell of its face, in BaTe, BaTe at 3.5 Å", "SrY₂O₄ ends, before relaxing and in one cell of its face, in O, O at 0.5 Å, Sr at 0.8 Å, Y₂ at 1.3 Å"], "other_endings": [], "bonding": "shortest distance across 2.70 Å (O–Ba, the film's atom first); contacts within 1.17 times their covalent radii and 0.7 Å of both atoms' shortest: O–Ba 4.1 per nm² at 2.70–2.77 Å, Sr–Te 2.7 per nm² at 3.66–3.67 Å, Sr–Ba 2.7 per nm² at 4.18–4.20 Å", "structure": {"cell_A": [[4.964, 4.964, 0.0], [-9.928, 4.964, 0.0], [0.0, 0.0, 56.0]], "symbols": "Ba Te Ba Te Ba Te Ba Te Ba Te Ba Te Ba Te Ba Te Ba Te Ba Te Ba Te Ba Te Ba Te Ba Te Ba Te Ba Te Ba Te Ba Te O O Sr Y Y O O O O Y Y Sr O O O O Sr Y Y O O O O Y Y Sr O O O O Sr Y Y O O O O Y Y Sr O O O O Sr Y Y O O O O Y Y Sr O O O O Sr Y Y O O O O Y Y Sr O O O O Sr Y Y O O O O Y Y Sr O O O O Sr Y Y O O O O Y Y Sr O O O O Sr Y Y O O O O Y Y Sr O O", "substrate_atoms": 36, "positions_from_the_learned_potential_A": [[-2.48, 7.45, 7.18], [-4.96, 4.97, 7.11], [-4.96, 4.97, 10.59], [-2.48, 7.45, 10.61], [-2.48, 7.45, 14.11], [-4.96, 4.96, 14.11], [-4.96, 4.96, 17.62], [-2.48, 7.45, 17.62], [-2.46, 7.4, 21.14], [-4.99, 4.97, 21.02], [-5.0, 4.95, 24.31], [-2.47, 7.39, 24.95], [-7.44, 7.45, 7.18], [0.0, 0.0, 7.11], [-9.92, 4.97, 10.59], [2.49, 2.49, 10.61], [2.48, 2.48, 14.11], [0.0, 0.0, 14.11], [0.0, 0.0, 17.62], [2.48, 2.48, 17.62], [2.46, 2.48, 21.14], [-4.94, 9.88, 21.21], [-0.12, 0.08, 24.72], [-7.31, 7.27, 24.81], [-2.48, 2.49, 7.18], [0.0, 4.97, 7.11], [0.01, 4.97, 10.59], [-2.48, 2.49, 10.61], [-2.48, 2.48, 14.11], [0.0, 4.96, 14.11], [0.0, 4.96, 17.62], [-2.48, 2.48, 17.62], [-2.49, 2.46, 21.1], [0.0, 4.94, 21.15], [0.18, 4.75, 24.75], [-2.7, 2.65, 24.48], [-7.11, 4.55, 48.89], [-1.1, 5.99, 48.08], [-6.24, 8.64, 48.14], [1.05, 6.32, 47.82], [-2.75, 7.63, 47.98], [1.02, 3.87, 47.71], [-6.72, 6.64, 46.77], [-6.12, 3.56, 46.28], [1.19, 6.17, 45.7], [-5.04, 7.45, 45.28], [1.05, 3.83, 45.3], [-1.45, 6.34, 45.04], [3.25, 4.11, 44.62], [-5.85, 5.77, 44.11], [0.36, 4.52, 43.31], [-5.38, 2.83, 42.8], [2.35, 2.53, 42.52], [-2.67, 7.55, 42.13], [1.16, 6.21, 42.11], [-5.02, 7.43, 41.73], [2.65, 4.72, 41.09], [-0.41, 5.31, 40.55], [-2.67, 7.56, 39.91], [1.08, 3.81, 39.53], [-5.02, 7.43, 39.5], [-0.11, 7.49, 39.12], [-7.27, 7.19, 38.83], [1.88, 5.5, 38.33], [-6.81, 4.26, 37.52], [-1.07, 5.95, 37.01], [3.62, 3.76, 36.72], [1.18, 6.19, 36.34], [-2.65, 7.54, 36.32], [1.05, 3.83, 35.94], [-6.61, 6.55, 35.29], [-6.04, 3.47, 34.76], [1.19, 6.19, 34.12], [-5.04, 7.45, 33.74], [1.06, 3.83, 33.71], [-1.37, 6.26, 33.33], [3.3, 4.07, 33.04], [-5.85, 5.77, 32.53], [0.26, 4.63, 31.82], [-5.4, 2.89, 31.22], [2.39, 2.5, 30.81], [-2.65, 7.54, 30.54], [1.14, 6.23, 30.62], [-4.98, 7.4, 30.12], [2.65, 4.87, 29.64], [-0.48, 5.37, 29.11], [-2.71, 7.6, 28.3], [1.08, 3.81, 28.11], [-5.1, 7.5, 27.96], [-0.03, 7.37, 27.64], [-7.25, 7.18, 28.25], [1.6, 5.56, 26.95], [-4.63, 7.03, 48.89], [-3.58, 3.51, 48.08], [-8.72, 6.16, 48.14], [-1.43, 3.83, 47.82], [-5.23, 5.15, 47.98], [-1.46, 1.39, 47.71], [-4.24, 9.12, 46.77], [-3.64, 6.04, 46.28], [-1.29, 3.69, 45.7], [-7.53, 4.96, 45.28], [-1.43, 1.35, 45.3], [-3.93, 3.85, 45.04], [0.77, 1.63, 44.62], [-3.37, 8.25, 44.11], [-2.12, 2.04, 43.31], [-2.9, 5.31, 42.8], [4.83, 5.01, 42.52], [-5.15, 5.07, 42.13], [-1.32, 3.72, 42.11], [-7.5, 4.94, 41.73], [0.16, 2.24, 41.09], [-2.89, 2.82, 40.55], [-5.15, 5.07, 39.91], [-1.41, 1.33, 39.53], [-7.51, 4.95, 39.5], [-2.59, 5.01, 39.12], [-4.79, 9.67, 38.83], [-0.6, 3.02, 38.33], [-4.33, 6.74, 37.52], [-3.55, 3.47, 37.01], [1.13, 1.28, 36.72], [-1.3, 3.71, 36.34], [-5.13, 5.05, 36.32], [-1.43, 1.35, 35.94], [-4.13, 9.03, 35.29], [-3.56, 5.96, 34.76], [-1.3, 3.71, 34.12], [-7.52, 4.97, 33.74], [-1.42, 1.34, 33.71], [-3.85, 3.77, 33.33], [0.82, 1.59, 33.04], [-3.37, 8.25, 32.53], [-2.24, 2.17, 31.84], [-2.97, 5.33, 31.22], [-0.15, 0.08, 30.92], [-5.14, 5.07, 30.55], [-1.34, 3.75, 30.62], [-7.48, 4.9, 30.12], [0.02, 2.25, 29.64], [-2.97, 2.9, 29.0], [-5.17, 5.09, 27.99], [-1.51, 1.44, 27.95], [-7.57, 5.02, 27.96], [-2.47, 4.91, 27.63], [-4.82, 9.71, 27.39], [-0.67, 3.28, 26.95]], "relaxed_positions_A": [[-2.48, 7.45, 7.18], [-4.96, 4.97, 7.11], [-4.96, 4.97, 10.59], [-2.48, 7.45, 10.61], [-2.48, 7.45, 14.11], [-4.96, 4.96, 14.11], [-4.96, 4.96, 17.62], [-2.48, 7.45, 17.62], [-2.46, 7.4, 21.17], [-4.99, 4.97, 21.02], [-5.0, 4.96, 24.35], [-2.47, 7.39, 24.96], [-7.44, 7.45, 7.18], [0.0, 0.0, 7.11], [-9.92, 4.97, 10.59], [2.49, 2.49, 10.61], [2.48, 2.48, 14.11], [0.0, 0.0, 14.11], [0.0, 0.0, 17.62], [2.48, 2.48, 17.62], [2.46, 2.48, 21.14], [-4.94, 9.88, 21.2], [-0.15, 0.11, 24.78], [-7.33, 7.29, 24.74], [-2.48, 2.49, 7.18], [0.0, 4.97, 7.11], [0.01, 4.97, 10.59], [-2.48, 2.49, 10.61], [-2.48, 2.48, 14.11], [0.0, 4.96, 14.11], [0.0, 4.96, 17.62], [-2.48, 2.48, 17.62], [-2.47, 2.45, 21.08], [0.01, 4.93, 21.13], [0.16, 4.76, 24.77], [-2.71, 2.66, 24.41], [-7.11, 4.56, 48.92], [-1.1, 6.0, 48.1], [-6.24, 8.65, 48.16], [1.05, 6.33, 47.84], [-2.75, 7.64, 48.01], [1.02, 3.88, 47.73], [-6.72, 6.65, 46.8], [-6.12, 3.57, 46.3], [1.19, 6.18, 45.73], [-5.05, 7.46, 45.3], [1.05, 3.84, 45.32], [-1.45, 6.35, 45.06], [3.25, 4.12, 44.64], [-5.85, 5.78, 44.14], [0.36, 4.54, 43.34], [-5.38, 2.84, 42.83], [2.35, 2.54, 42.54], [-2.67, 7.56, 42.16], [1.16, 6.22, 42.13], [-5.02, 7.44, 41.75], [2.65, 4.73, 41.11], [-0.41, 5.32, 40.58], [-2.67, 7.57, 39.93], [1.08, 3.82, 39.55], [-5.03, 7.44, 39.52], [-0.11, 7.5, 39.15], [-7.27, 7.2, 38.86], [1.88, 5.51, 38.35], [-6.81, 4.27, 37.54], [-1.07, 5.96, 37.04], [3.61, 3.77, 36.75], [1.18, 6.2, 36.37], [-2.65, 7.55, 36.34], [1.05, 3.84, 35.96], [-6.61, 6.56, 35.32], [-6.04, 3.49, 34.78], [1.19, 6.2, 34.14], [-5.04, 7.46, 33.76], [1.06, 3.84, 33.73], [-1.37, 6.27, 33.35], [3.3, 4.08, 33.07], [-5.85, 5.78, 32.55], [0.27, 4.63, 31.84], [-5.4, 2.9, 31.23], [2.39, 2.51, 30.85], [-2.66, 7.55, 30.57], [1.14, 6.24, 30.65], [-4.98, 7.41, 30.15], [2.64, 4.87, 29.65], [-0.47, 5.36, 29.12], [-2.71, 7.6, 28.35], [1.08, 3.81, 28.13], [-5.1, 7.51, 28.0], [-0.03, 7.37, 27.68], [-7.25, 7.18, 28.25], [1.61, 5.58, 26.96], [-4.63, 7.04, 48.92], [-3.59, 3.52, 48.1], [-8.72, 6.17, 48.16], [-1.43, 3.85, 47.84], [-5.23, 5.16, 48.01], [-1.47, 1.4, 47.73], [-4.24, 9.14, 46.8], [-3.64, 6.05, 46.3], [-1.29, 3.7, 45.73], [-7.53, 4.97, 45.3], [-1.43, 1.36, 45.32], [-3.93, 3.87, 45.06], [0.77, 1.64, 44.64], [-3.37, 8.26, 44.14], [-2.13, 2.05, 43.34], [-2.9, 5.32, 42.83], [4.83, 5.03, 42.54], [-5.15, 5.08, 42.16], [-1.32, 3.74, 42.13], [-7.5, 4.96, 41.75], [0.16, 2.25, 41.11], [-2.89, 2.83, 40.58], [-5.16, 5.08, 39.93], [-1.41, 1.34, 39.55], [-7.51, 4.96, 39.52], [-2.59, 5.02, 39.15], [-4.79, 9.68, 38.86], [-0.61, 3.03, 38.35], [-4.33, 6.75, 37.54], [-3.55, 3.48, 37.04], [1.13, 1.29, 36.75], [-1.3, 3.72, 36.37], [-5.13, 5.06, 36.34], [-1.43, 1.36, 35.96], [-4.13, 9.04, 35.32], [-3.56, 5.97, 34.78], [-1.3, 3.72, 34.14], [-7.53, 4.98, 33.76], [-1.43, 1.35, 33.73], [-3.86, 3.78, 33.35], [0.82, 1.6, 33.07], [-3.37, 8.26, 32.55], [-2.23, 2.16, 31.86], [-2.97, 5.33, 31.23], [-0.15, 0.08, 30.95], [-5.15, 5.08, 30.57], [-1.34, 3.75, 30.65], [-7.48, 4.91, 30.15], [0.02, 2.26, 29.65], [-2.96, 2.89, 29.03], [-5.17, 5.1, 28.05], [-1.51, 1.44, 28.0], [-7.57, 5.03, 28.0], [-2.47, 4.92, 27.68], [-4.82, 9.72, 27.44], [-0.67, 3.28, 26.96]], "largest_force_eV_per_A": 0.06}, "notes_on_the_results": {"warnings": ["In the slab of SrY₂O₄, the elements' potentials have shifted from the bulk's by amounts that differ by 0.34 eV, and their mean places its edges."]}, "run_times": ["structure search with the learned potential PET-MAD and D3 (148 atoms): 175 s on 16 vCPUs (Intel Xeon).", "r²SCAN+rVV10 potentials and edges of a bulk crystal in our DFT code, 2 runs (2 to 28 atoms): 9 s each on 16 vCPUs (AMD EPYC).", "HSE06 band edges of a bulk crystal in our DFT code (2 atoms): 9 s on 16 vCPUs (AMD EPYC).", "HSE06 band edges of a bulk crystal in our DFT code (28 atoms): 7 s on 60 vCPUs (AMD EPYC).", "r²SCAN+rVV10 relaxation of a slab in our DFT code, 3 runs (36 to 148 atoms): 22 to 632 s each on 16 vCPUs (AMD EPYC).", "r²SCAN+rVV10 single point of a slab in our DFT code, 3 runs (36 to 148 atoms): 22 to 228 s each on 16 vCPUs (AMD EPYC, Intel Xeon)."]}